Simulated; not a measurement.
{"series": "Thermal ALD on Pt(111) with O2 and then NH3", "what_changes": "the metal's precursor", "about": "These values are gathered from the members' own records, and the series may have further members that aren't given here. A pair of members is compared in the methods that have both. The methods disagree on it if two put it in opposite orders, each by more than any stated margin, and it's otherwise too close to tell if one is within that margin. Signs are counted likewise. A percentage is null where the mean size is within the margin. Agreement between methods doesn't show that they're right.", "quantities": [{"quantity": "the lowest temperature at which the film grows, limited or not, in K", "methods_and_checks": ["Our own mean-field simulations of thermal ALD on one face of the film, every 25 °C from 50 to 650 °C, with rate constants from plane-wave DFT: rev-vdW-DF2's structures and vibrations, and each functional's single points. Doses are 10 Pa of the precursor for 2 s and 100 Pa of each co-reactant for 10 s. optB88-vdW is close kin to rev-vdW-DF2, and RPBE has no dispersion, which can give a molecule a false barrier to landing. The model has only the film's own surface and buries free carbon only where a quantity says so, so it can miss the decomposition that ends a real window. It assumes that by-products never return, so that an uphill cycle can run, that a dose of Si or B limits itself, and that just one layer of a compound film can react in a cycle, and mixes freely. It also assumes that H and a co-reactant's own species don't crowd the precursor's, though in DFT's layers they do. Many windows rest on that, so a note gives rev-vdW-DF2's value with shared crowding where it differs. Each cycle has its own list of steps, whose choice can change a carbon-bearing precursor's growth hundreds of times, and decide whether there is any. A full layer can jam, since a step's products need their whole size in it, which can give a false lack of growth. Growth can be very sensitive to those sizes: making one residue 7% smaller cut one cycle's a hundredfold, and giving fragments that differ only in H their own sizes, in place of one, moved some onsets by over 200 K, in several functionals alike. Growth counts as the film's where it's near its composition, the precursor doesn't go on depositing with its residues, and no one foreign solid stays favoured, with over one atom a nm² of its foreign elements on the face, through all the doses (in unlimited growth, the precursor's) of the last cycle, or of most of the last ones where they swing. One usually is after some dose, so a real film may be impure. Growth doesn't count as self-limited where a longer dose of the precursor, or of a co-reactant with Al or Zn, was found to raise the deposit steeply, to several layers. All four functionals put every checked deposition from a halide, a carbonyl or RuO4 too far uphill, by about half of its enthalpy's mean size, so a lack of growth, or etching, may be false even where they agree. This model missed our pass mark against published processes (70% of each outcome right, and temperatures within 50 K, better than guessing their median and 75% in order). So did an earlier version, whose cases guided its changes. It ran at its own doses, on flat faces, and is fitted to no case, but wasn't built blind to any. Growth counted, self-limited or not, at any temperature that the paper tried, unless one foreign solid stayed favoured. The figures are rev-vdW-DF2's. Its new cases are too few for a pass. Of 6 processes that grew the metal, it grew it in 3, but all of those are just old cases with one more dose. In 6 that grew an oxide or a nitride, it grew no metal, but nothing else either. For 7 precursors, its temperatures of decomposition were a mean 219 K from the published ones (42% of the absolute temperature; +162 K with its sign), or 120 K (23%; +40 K) if their carbon can become graphite, against 85 K for guessing their median. Many of the published ones are only upper bounds, and one is disputed. On the old cases, which are no test of the changes, it grew the metal in 19 of the 24 that did (RPBE in 4, and rev-vdW-DF2 in 2 if every adsorbate crowds every other), and wrongly in 3 of the 11 that didn't. It was off by 78 K (16%; +58 K) in 18 lowest reported temperatures of growth, against 47 K for guessing, and by 267 K (50%; +255 K) in 8 of decomposition, or 126 K (24%; +37 K) with graphite, against 86 K. Temperatures outside 50 to 650 °C count as those ends, and without graphite 9 of the 15 precursors didn't decompose below 650 °C. Most of the processes that grew the metal burn the ligands of Ru, Rh or Ir, and none confirms the model's growth from a chloride, or of a silicide or an aluminide. The model also missed our pass mark on published processes for Co, Cu, Ni, Pt, W and four nitrides, with no silicide or aluminide among them. They were listed beforehand, but the model was then changed after runs on closely related cycles, and a few weren't calculated. In rev-vdW-DF2 it grew the metal in 13 of 15 that did (7 if every adsorbate crowds every other, and 4 in RPBE), though two of those were only a Cu precursor's own decomposition. The count stayed at 13 until more of nitrogen's steps were added, which made it 14, but that came after these results had been seen, so the gain is no test. It grew the metal in just 2 of 12 more that had been set aside as poorer tests. It grew a conducting nitride in 2 of 10 that did, and only from 450 °C. Of 28 that gave an oxide, another nitride or nothing, it wrongly grew the conductor in 11 (4 with that crowding), and nothing in 14. With O₂ or O₃ as the only co-reactant, all 12 processes of Co, Cu, Ni and W really gave oxides, but it gave the metal in 7. It was off by a mean 122 K (23% of the absolute temperature; +89 K with its sign) in 11 lowest reported temperatures of growth, most of all on the nitrides, against 79 K for guessing their median. In 11 temperatures of decomposition, many only bounds and none on Cu or Ni, it was off by 264 K (51%; +264 K), or 135 K (26%; +84 K) with graphite, against 66 K. Those figures count as 650 °C the 2 that didn't grow below that, and the 7 that didn't decompose (1 with graphite)."], "members": [{"member": "Pt(CH2CHCH2)2", "note": "None up to 923 K in optB88-vdW and RPBE. With shared crowding, 573 K. The cycles already deposit from 373 K in rev-vdW-DF2 (solid C), 398 K in r²SCAN+rVV10 (solid C), 323 K in optB88-vdW (solid C) and 473 K in RPBE (solid C), and only the favouring of that solid keeps this from counting. How much of it would form wasn't calculated. At 300 °C rev-vdW-DF2 favours solid C after Pt(CH2CHCH2)2, by 1.38 eV an atom; and Pt3O4 after O2, by 0.12 eV an atom. The model keeps such atoms on top, for another dose to remove, so a real film may be less pure, or that solid. As the precursor lands, a ligand already lets go of much of its hold on the metal, so its binding includes that, and its first barriers aren't those of the whole molecule. Whether a search finds such a form is partly chance, and can make similar precursors' binding differ by over 2 eV. The precursor's carbon has no sink in the model's main runs, so any that stays shuts the face, and limits the growth by assumption. A lack of deposition by the precursor alone, or a window's upper end, is therefore no sign that it's stable. In the other limit, if its carbon can also become graphite with no barrier, which may be too easy, the precursor alone first goes on depositing at 50 °C in rev-vdW-DF2. Only bare C atoms and chains become graphite, so any other fragments can jam the face, and delay that by over 100 K. PtO2 leaves as fast as its vapour pressure in the model allows at 450 to 500 °C in optB88-vdW. That rate is an upper bound, and the pressure can be several powers of ten off, so any etching, onset or end of growth there is unsure. Growth counts as self-limited at 275 to 325 °C in rev-vdW-DF2; 300 to 400 °C in r²SCAN+rVV10, though it's unlimited at a lower temperature. Only thresholds tell the two apart, so it may still rise in step with the dose. At 325 °C in r²SCAN+rVV10 the cycles don't settle, but swing, and their mean is given. Such swings need the model's uniform layer, and may not be real.", "rev-vdW-DF2": 548.0, "r²SCAN+rVV10": 573.0}, {"member": "Pt(CH3)2(CO)2", "note": "None up to 923 K in rev-vdW-DF2, r²SCAN+rVV10, optB88-vdW and RPBE. The cycles already deposit from 373 K in rev-vdW-DF2 (solid C), 398 K in r²SCAN+rVV10 (solid C), 398 K in optB88-vdW (solid C) and 373 K in RPBE (solid C), and only the favouring of that solid keeps this from counting. How much of it would form wasn't calculated. The precursor's carbon has no sink in the model's main runs, so any that stays shuts the face, and limits the growth by assumption. A lack of deposition by the precursor alone, or a window's upper end, is therefore no sign that it's stable. In the other limit, if its carbon can also become graphite with no barrier, which may be too easy, the precursor alone first goes on depositing at 125 °C in rev-vdW-DF2. Only bare C atoms and chains become graphite, so any other fragments can jam the face, and delay that by over 100 K. PtO2 leaves as fast as its vapour pressure in the model allows at 450 to 500 °C in optB88-vdW. That rate is an upper bound, and the pressure can be several powers of ten off, so any etching, onset or end of growth there is unsure. Only thresholds tell the two apart, so it may still rise in step with the dose."}, {"member": "Pt(CH3)2(cod)", "note": "None up to 923 K in RPBE. With shared crowding, none. The cycles already deposit from 448 K in rev-vdW-DF2 (solid C) and 448 K in optB88-vdW (solid C), and only the favouring of that solid keeps this from counting. How much of it would form wasn't calculated. At 325 °C rev-vdW-DF2 favours solid C after Pt(CH3)2(cod), by 0.92 eV an atom; and Pt3O4 after O2, by 0.10 eV an atom. The model keeps such atoms on top, for another dose to remove, so a real film may be less pure, or that solid. As the precursor lands, a ligand already lets go of much of its hold on the metal, so its binding includes that, and its first barriers aren't those of the whole molecule. Whether a search finds such a form is partly chance, and can make similar precursors' binding differ by over 2 eV. The precursor's carbon has no sink in the model's main runs, so any that stays shuts the face, and limits the growth by assumption. A lack of deposition by the precursor alone, or a window's upper end, is therefore no sign that it's stable. In the other limit, if its carbon can also become graphite with no barrier, which may be too easy, the precursor alone first goes on depositing at 450 °C in rev-vdW-DF2. Only bare C atoms and chains become graphite, so any other fragments can jam the face, and delay that by over 100 K. PtO2 leaves as fast as its vapour pressure in the model allows at 450 to 500 °C in optB88-vdW. That rate is an upper bound, and the pressure can be several powers of ten off, so any etching, onset or end of growth there is unsure. At 125 °C in optB88-vdW the cycles don't settle, but swing, and their mean is given. Such swings need the model's uniform layer, and may not be real. Up to 400 °C the film is etched as PtO2 in only some functionals (325 and 400 °C in RPBE), so that may be their error. At 325 °C that gas's vapour pressure is about 1e-10 Pa in rev-vdW-DF2, 1e-17 Pa in r²SCAN+rVV10, 1e-11 Pa in optB88-vdW and 1e3 Pa in RPBE.", "rev-vdW-DF2": 498.0, "r²SCAN+rVV10": 573.0, "optB88-vdW": 523.0}, {"member": "Pt(CH3)3Cp", "note": "None up to 923 K in RPBE. The cycles already deposit from 423 K in rev-vdW-DF2 (solid C), 523 K in r²SCAN+rVV10 (solid C) and 423 K in optB88-vdW (solid C), and only the favouring of that solid keeps this from counting. How much of it would form wasn't calculated. At 325 °C rev-vdW-DF2 favours solid C after Pt(CH3)3Cp, by 0.94 eV an atom; and Pt3O4 after O2, by 0.10 eV an atom. The model keeps such atoms on top, for another dose to remove, so a real film may be less pure, or that solid. As the precursor lands, a ligand already lets go of much of its hold on the metal, so its binding includes that, and its first barriers aren't those of the whole molecule. Whether a search finds such a form is partly chance, and can make similar precursors' binding differ by over 2 eV. The precursor's carbon has no sink in the model's main runs, so any that stays shuts the face, and limits the growth by assumption. A lack of deposition by the precursor alone, or a window's upper end, is therefore no sign that it's stable. In the other limit, if its carbon can also become graphite with no barrier, which may be too easy, the precursor alone first goes on depositing at 425 °C in rev-vdW-DF2. Only bare C atoms and chains become graphite, so any other fragments can jam the face, and delay that by over 100 K. PtO2 leaves as fast as its vapour pressure in the model allows at 450 to 500 °C in optB88-vdW. That rate is an upper bound, and the pressure can be several powers of ten off, so any etching, onset or end of growth there is unsure. Up to 400 °C the film is etched as PtO2 in only some functionals (325 and 400 °C in RPBE), so that may be their error. At 325 °C that gas's vapour pressure is about 1e-10 Pa in rev-vdW-DF2, 1e-17 Pa in r²SCAN+rVV10, 1e-11 Pa in optB88-vdW and 1e3 Pa in RPBE.", "rev-vdW-DF2": 498.0, "r²SCAN+rVV10": 548.0, "optB88-vdW": 473.0}, {"member": "Pt(MeCp)(CH3)3", "note": "None up to 923 K in RPBE. The cycles already deposit from 448 K in rev-vdW-DF2 (solid C) and 448 K in optB88-vdW (solid C), and only the favouring of that solid keeps this from counting. How much of it would form wasn't calculated. At 350 °C rev-vdW-DF2 favours solid C after Pt(MeCp)(CH3)3, by 0.94 eV an atom; and Pt3O4 after O2, by 0.08 eV an atom. The model keeps such atoms on top, for another dose to remove, so a real film may be less pure, or that solid. The precursor's carbon has no sink in the model's main runs, so any that stays shuts the face, and limits the growth by assumption. A lack of deposition by the precursor alone, or a window's upper end, is therefore no sign that it's stable. In the other limit, if its carbon can also become graphite with no barrier, which may be too easy, the precursor alone first goes on depositing at 425 °C in rev-vdW-DF2. Only bare C atoms and chains become graphite, so any other fragments can jam the face, and delay that by over 100 K. PtO2 leaves as fast as its vapour pressure in the model allows at 450 to 500 °C in optB88-vdW. That rate is an upper bound, and the pressure can be several powers of ten off, so any etching, onset or end of growth there is unsure. Up to 400 °C the film is etched as PtO2 in only some functionals (325 and 400 °C in RPBE), so that may be their error. At 325 °C that gas's vapour pressure is about 1e-10 Pa in rev-vdW-DF2, 1e-17 Pa in r²SCAN+rVV10, 1e-11 Pa in optB88-vdW and 1e3 Pa in RPBE.", "rev-vdW-DF2": 548.0, "r²SCAN+rVV10": 573.0, "optB88-vdW": 523.0}, {"member": "Pt(PF3)4", "note": "None up to 923 K in RPBE. Perhaps lower in rev-vdW-DF2, r²SCAN+rVV10 and optB88-vdW. With shared crowding, 373 K. At 75 °C rev-vdW-DF2 favours solid Pt3O4 after O2, by 0.13 eV an atom; and PtO2 after NH3, by 0.26 eV an atom. The model keeps such atoms on top, for another dose to remove, so a real film may be less pure, or that solid. PtO2 leaves as fast as its vapour pressure in the model allows at 450 to 500 °C in optB88-vdW. That rate is an upper bound, and the pressure can be several powers of ten off, so any etching, onset or end of growth there is unsure. Up to 400 °C the film is etched as PtO2 in only some functionals (325 and 400 °C in RPBE), so that may be their error. At 325 °C that gas's vapour pressure is about 1e-10 Pa in rev-vdW-DF2, 1e-17 Pa in r²SCAN+rVV10, 1e-11 Pa in optB88-vdW and 1e3 Pa in RPBE.", "rev-vdW-DF2": 323.0, "r²SCAN+rVV10": 323.0, "optB88-vdW": 323.0}, {"member": "Pt(acac)2", "note": "None up to 923 K in RPBE. With shared crowding, 548 K. The cycles already deposit from 398 K in rev-vdW-DF2 (solid C), 398 K in r²SCAN+rVV10 (solid C) and 373 K in optB88-vdW (solid C), and only the favouring of that solid keeps this from counting. How much of it would form wasn't calculated. At 325 °C rev-vdW-DF2 favours solid C after Pt(acac)2, by 1.08 eV an atom; and Pt3O4 after O2, by 0.10 eV an atom. The model keeps such atoms on top, for another dose to remove, so a real film may be less pure, or that solid. The precursor's carbon has no sink in the model's main runs, so any that stays shuts the face, and limits the growth by assumption. A lack of deposition by the precursor alone, or a window's upper end, is therefore no sign that it's stable. Only bare C atoms and chains become graphite, so any other fragments can jam the face, and delay that by over 100 K. PtO2 leaves as fast as its vapour pressure in the model allows at 450 to 500 °C in optB88-vdW. That rate is an upper bound, and the pressure can be several powers of ten off, so any etching, onset or end of growth there is unsure. Up to 400 °C the film is etched as PtO2 in only some functionals (325 and 400 °C in RPBE), so that may be their error. At 325 °C that gas's vapour pressure is about 1e-10 Pa in rev-vdW-DF2, 1e-17 Pa in r²SCAN+rVV10, 1e-11 Pa in optB88-vdW and 1e3 Pa in RPBE.", "rev-vdW-DF2": 498.0, "r²SCAN+rVV10": 548.0, "optB88-vdW": 498.0}], "agreement": {"all methods": {"on_each_member's_sign": {"agree": 6, "disagree": 0}, "on_each_pair's_order": {"agree": 5, "disagree": 0, "too_close_to_tell": 10}}, "r²SCAN+rVV10 against rev-vdW-DF2": {"on_each_member's_sign": {"agree": 6, "disagree": 0}, "on_each_pair's_order": {"agree": 5, "disagree": 0, "too_close_to_tell": 10}, "mean_difference": 37.5, "mean_absolute_difference_as_percent_of_the_mean_size": 7.7, "mean_absolute_difference_in_changes_between_members_as_percent_of_their_mean_size": 37.3}, "optB88-vdW against rev-vdW-DF2": {"on_each_member's_sign": {"agree": 5, "disagree": 0}, "on_each_pair's_order": {"agree": 5, "disagree": 0, "too_close_to_tell": 5}, "mean_difference": -5.0, "mean_absolute_difference_as_percent_of_the_mean_size": 3.2, "mean_absolute_difference_in_changes_between_members_as_percent_of_their_mean_size": 27.8}}}, {"quantity": "the lowest temperature at which the precursor by itself goes on depositing its metal, or a carbide, nitride, oxide or phosphide of it, in K", "methods_and_checks": ["Our own mean-field simulations of thermal ALD on one face of the film, every 25 °C from 50 to 650 °C, with rate constants from plane-wave DFT: rev-vdW-DF2's structures and vibrations, and each functional's single points. Doses are 10 Pa of the precursor for 2 s and 100 Pa of each co-reactant for 10 s. optB88-vdW is close kin to rev-vdW-DF2, and RPBE has no dispersion, which can give a molecule a false barrier to landing. The model has only the film's own surface and buries free carbon only where a quantity says so, so it can miss the decomposition that ends a real window. It assumes that by-products never return, so that an uphill cycle can run, that a dose of Si or B limits itself, and that just one layer of a compound film can react in a cycle, and mixes freely. It also assumes that H and a co-reactant's own species don't crowd the precursor's, though in DFT's layers they do. Many windows rest on that, so a note gives rev-vdW-DF2's value with shared crowding where it differs. Each cycle has its own list of steps, whose choice can change a carbon-bearing precursor's growth hundreds of times, and decide whether there is any. A full layer can jam, since a step's products need their whole size in it, which can give a false lack of growth. Growth can be very sensitive to those sizes: making one residue 7% smaller cut one cycle's a hundredfold, and giving fragments that differ only in H their own sizes, in place of one, moved some onsets by over 200 K, in several functionals alike. Growth counts as the film's where it's near its composition, the precursor doesn't go on depositing with its residues, and no one foreign solid stays favoured, with over one atom a nm² of its foreign elements on the face, through all the doses (in unlimited growth, the precursor's) of the last cycle, or of most of the last ones where they swing. One usually is after some dose, so a real film may be impure. Growth doesn't count as self-limited where a longer dose of the precursor, or of a co-reactant with Al or Zn, was found to raise the deposit steeply, to several layers. All four functionals put every checked deposition from a halide, a carbonyl or RuO4 too far uphill, by about half of its enthalpy's mean size, so a lack of growth, or etching, may be false even where they agree. This model missed our pass mark against published processes (70% of each outcome right, and temperatures within 50 K, better than guessing their median and 75% in order). So did an earlier version, whose cases guided its changes. It ran at its own doses, on flat faces, and is fitted to no case, but wasn't built blind to any. Growth counted, self-limited or not, at any temperature that the paper tried, unless one foreign solid stayed favoured. The figures are rev-vdW-DF2's. Its new cases are too few for a pass. Of 6 processes that grew the metal, it grew it in 3, but all of those are just old cases with one more dose. In 6 that grew an oxide or a nitride, it grew no metal, but nothing else either. For 7 precursors, its temperatures of decomposition were a mean 219 K from the published ones (42% of the absolute temperature; +162 K with its sign), or 120 K (23%; +40 K) if their carbon can become graphite, against 85 K for guessing their median. Many of the published ones are only upper bounds, and one is disputed. On the old cases, which are no test of the changes, it grew the metal in 19 of the 24 that did (RPBE in 4, and rev-vdW-DF2 in 2 if every adsorbate crowds every other), and wrongly in 3 of the 11 that didn't. It was off by 78 K (16%; +58 K) in 18 lowest reported temperatures of growth, against 47 K for guessing, and by 267 K (50%; +255 K) in 8 of decomposition, or 126 K (24%; +37 K) with graphite, against 86 K. Temperatures outside 50 to 650 °C count as those ends, and without graphite 9 of the 15 precursors didn't decompose below 650 °C. Most of the processes that grew the metal burn the ligands of Ru, Rh or Ir, and none confirms the model's growth from a chloride, or of a silicide or an aluminide. The model also missed our pass mark on published processes for Co, Cu, Ni, Pt, W and four nitrides, with no silicide or aluminide among them. They were listed beforehand, but the model was then changed after runs on closely related cycles, and a few weren't calculated. In rev-vdW-DF2 it grew the metal in 13 of 15 that did (7 if every adsorbate crowds every other, and 4 in RPBE), though two of those were only a Cu precursor's own decomposition. The count stayed at 13 until more of nitrogen's steps were added, which made it 14, but that came after these results had been seen, so the gain is no test. It grew the metal in just 2 of 12 more that had been set aside as poorer tests. It grew a conducting nitride in 2 of 10 that did, and only from 450 °C. Of 28 that gave an oxide, another nitride or nothing, it wrongly grew the conductor in 11 (4 with that crowding), and nothing in 14. With O₂ or O₃ as the only co-reactant, all 12 processes of Co, Cu, Ni and W really gave oxides, but it gave the metal in 7. It was off by a mean 122 K (23% of the absolute temperature; +89 K with its sign) in 11 lowest reported temperatures of growth, most of all on the nitrides, against 79 K for guessing their median. In 11 temperatures of decomposition, many only bounds and none on Cu or Ni, it was off by 264 K (51%; +264 K), or 135 K (26%; +84 K) with graphite, against 66 K. Those figures count as 650 °C the 2 that didn't grow below that, and the 7 that didn't decompose (1 with graphite)."], "members": [{"member": "Pt(CH2CHCH2)2", "note": "Perhaps lower in rev-vdW-DF2, r²SCAN+rVV10 and optB88-vdW. As the precursor lands, a ligand already lets go of much of its hold on the metal, so its binding includes that, and its first barriers aren't those of the whole molecule. Whether a search finds such a form is partly chance, and can make similar precursors' binding differ by over 2 eV. The precursor's carbon has no sink in the model's main runs, so any that stays shuts the face, and limits the growth by assumption. A lack of deposition by the precursor alone, or a window's upper end, is therefore no sign that it's stable. In the other limit, if its carbon can also become graphite with no barrier, which may be too easy, the precursor alone first goes on depositing at 50 °C in rev-vdW-DF2. Only bare C atoms and chains become graphite, so any other fragments can jam the face, and delay that by over 100 K.", "rev-vdW-DF2": 323.0, "r²SCAN+rVV10": 323.0, "optB88-vdW": 323.0, "RPBE": 473.0}, {"member": "Pt(CH3)2(CO)2", "note": "With shared crowding, 473 K. The precursor's carbon has no sink in the model's main runs, so any that stays shuts the face, and limits the growth by assumption. A lack of deposition by the precursor alone, or a window's upper end, is therefore no sign that it's stable. In the other limit, if its carbon can also become graphite with no barrier, which may be too easy, the precursor alone first goes on depositing at 125 °C in rev-vdW-DF2. Only bare C atoms and chains become graphite, so any other fragments can jam the face, and delay that by over 100 K.", "rev-vdW-DF2": 398.0, "r²SCAN+rVV10": 398.0, "optB88-vdW": 398.0, "RPBE": 398.0}, {"member": "Pt(CH3)2(cod)", "note": "No temperature can be given in rev-vdW-DF2, r²SCAN+rVV10, optB88-vdW and RPBE. As the precursor lands, a ligand already lets go of much of its hold on the metal, so its binding includes that, and its first barriers aren't those of the whole molecule. Whether a search finds such a form is partly chance, and can make similar precursors' binding differ by over 2 eV. The precursor's carbon has no sink in the model's main runs, so any that stays shuts the face, and limits the growth by assumption. A lack of deposition by the precursor alone, or a window's upper end, is therefore no sign that it's stable. In the other limit, if its carbon can also become graphite with no barrier, which may be too easy, the precursor alone first goes on depositing at 450 °C in rev-vdW-DF2. Only bare C atoms and chains become graphite, so any other fragments can jam the face, and delay that by over 100 K."}, {"member": "Pt(CH3)3Cp", "note": "No temperature can be given in rev-vdW-DF2, r²SCAN+rVV10 and RPBE. As the precursor lands, a ligand already lets go of much of its hold on the metal, so its binding includes that, and its first barriers aren't those of the whole molecule. Whether a search finds such a form is partly chance, and can make similar precursors' binding differ by over 2 eV. The precursor's carbon has no sink in the model's main runs, so any that stays shuts the face, and limits the growth by assumption. A lack of deposition by the precursor alone, or a window's upper end, is therefore no sign that it's stable. In the other limit, if its carbon can also become graphite with no barrier, which may be too easy, the precursor alone first goes on depositing at 425 °C in rev-vdW-DF2. Only bare C atoms and chains become graphite, so any other fragments can jam the face, and delay that by over 100 K.", "optB88-vdW": 923.0}, {"member": "Pt(MeCp)(CH3)3", "note": "No temperature can be given in rev-vdW-DF2, r²SCAN+rVV10 and RPBE. The precursor's carbon has no sink in the model's main runs, so any that stays shuts the face, and limits the growth by assumption. A lack of deposition by the precursor alone, or a window's upper end, is therefore no sign that it's stable. In the other limit, if its carbon can also become graphite with no barrier, which may be too easy, the precursor alone first goes on depositing at 425 °C in rev-vdW-DF2. Only bare C atoms and chains become graphite, so any other fragments can jam the face, and delay that by over 100 K.", "optB88-vdW": 923.0}, {"member": "Pt(PF3)4", "note": "None up to 923 K in RPBE. Perhaps lower in rev-vdW-DF2, r²SCAN+rVV10 and optB88-vdW.", "rev-vdW-DF2": 323.0, "r²SCAN+rVV10": 323.0, "optB88-vdW": 323.0}, {"member": "Pt(acac)2", "note": "No temperature can be given in rev-vdW-DF2 and RPBE. The precursor's carbon has no sink in the model's main runs, so any that stays shuts the face, and limits the growth by assumption. A lack of deposition by the precursor alone, or a window's upper end, is therefore no sign that it's stable. Only bare C atoms and chains become graphite, so any other fragments can jam the face, and delay that by over 100 K.", "r²SCAN+rVV10": 673.0, "optB88-vdW": 598.0}], "agreement": {"all methods but RPBE": {"on_each_member's_sign": {"agree": 4, "disagree": 0}, "on_each_pair's_order": {"agree": 5, "disagree": 0, "too_close_to_tell": 1}}, "all methods": {"on_each_member's_sign": {"agree": 4, "disagree": 0}, "on_each_pair's_order": {"agree": 4, "disagree": 1, "too_close_to_tell": 1}}, "r²SCAN+rVV10 against optB88-vdW": {"on_each_member's_sign": {"agree": 4, "disagree": 0}, "on_each_pair's_order": {"agree": 5, "disagree": 0, "too_close_to_tell": 1}, "mean_difference": 18.8, "mean_absolute_difference_as_percent_of_the_mean_size": 4.6}, "rev-vdW-DF2 against optB88-vdW": {"on_each_member's_sign": {"agree": 3, "disagree": 0}, "on_each_pair's_order": {"agree": 2, "disagree": 0, "too_close_to_tell": 1}, "mean_difference": 0.0, "mean_absolute_difference_as_percent_of_the_mean_size": 0.0, "mean_absolute_difference_in_changes_between_members_as_percent_of_their_mean_size": 0.0}, "RPBE against optB88-vdW": {"on_each_member's_sign": {"agree": 2, "disagree": 0}, "on_each_pair's_order": {"agree": 0, "disagree": 1}, "mean_absolute_difference_as_percent_of_the_mean_size": 20.8, "mean_absolute_difference_in_changes_between_members_as_percent_of_their_mean_size": 200.0}}}, {"quantity": "the lowest temperature at which one dose of the precursor by itself leaves a C atom a nm² in broken ligands, in K", "methods_and_checks": ["Our own mean-field simulations of thermal ALD on one face of the film, every 25 °C from 50 to 650 °C, with rate constants from plane-wave DFT: rev-vdW-DF2's structures and vibrations, and each functional's single points. Doses are 10 Pa of the precursor for 2 s and 100 Pa of each co-reactant for 10 s. optB88-vdW is close kin to rev-vdW-DF2, and RPBE has no dispersion, which can give a molecule a false barrier to landing. The model has only the film's own surface and buries free carbon only where a quantity says so, so it can miss the decomposition that ends a real window. It assumes that by-products never return, so that an uphill cycle can run, that a dose of Si or B limits itself, and that just one layer of a compound film can react in a cycle, and mixes freely. It also assumes that H and a co-reactant's own species don't crowd the precursor's, though in DFT's layers they do. Many windows rest on that, so a note gives rev-vdW-DF2's value with shared crowding where it differs. Each cycle has its own list of steps, whose choice can change a carbon-bearing precursor's growth hundreds of times, and decide whether there is any. A full layer can jam, since a step's products need their whole size in it, which can give a false lack of growth. Growth can be very sensitive to those sizes: making one residue 7% smaller cut one cycle's a hundredfold, and giving fragments that differ only in H their own sizes, in place of one, moved some onsets by over 200 K, in several functionals alike. Growth counts as the film's where it's near its composition, the precursor doesn't go on depositing with its residues, and no one foreign solid stays favoured, with over one atom a nm² of its foreign elements on the face, through all the doses (in unlimited growth, the precursor's) of the last cycle, or of most of the last ones where they swing. One usually is after some dose, so a real film may be impure. Growth doesn't count as self-limited where a longer dose of the precursor, or of a co-reactant with Al or Zn, was found to raise the deposit steeply, to several layers. All four functionals put every checked deposition from a halide, a carbonyl or RuO4 too far uphill, by about half of its enthalpy's mean size, so a lack of growth, or etching, may be false even where they agree. This model missed our pass mark against published processes (70% of each outcome right, and temperatures within 50 K, better than guessing their median and 75% in order). So did an earlier version, whose cases guided its changes. It ran at its own doses, on flat faces, and is fitted to no case, but wasn't built blind to any. Growth counted, self-limited or not, at any temperature that the paper tried, unless one foreign solid stayed favoured. The figures are rev-vdW-DF2's. Its new cases are too few for a pass. Of 6 processes that grew the metal, it grew it in 3, but all of those are just old cases with one more dose. In 6 that grew an oxide or a nitride, it grew no metal, but nothing else either. For 7 precursors, its temperatures of decomposition were a mean 219 K from the published ones (42% of the absolute temperature; +162 K with its sign), or 120 K (23%; +40 K) if their carbon can become graphite, against 85 K for guessing their median. Many of the published ones are only upper bounds, and one is disputed. On the old cases, which are no test of the changes, it grew the metal in 19 of the 24 that did (RPBE in 4, and rev-vdW-DF2 in 2 if every adsorbate crowds every other), and wrongly in 3 of the 11 that didn't. It was off by 78 K (16%; +58 K) in 18 lowest reported temperatures of growth, against 47 K for guessing, and by 267 K (50%; +255 K) in 8 of decomposition, or 126 K (24%; +37 K) with graphite, against 86 K. Temperatures outside 50 to 650 °C count as those ends, and without graphite 9 of the 15 precursors didn't decompose below 650 °C. Most of the processes that grew the metal burn the ligands of Ru, Rh or Ir, and none confirms the model's growth from a chloride, or of a silicide or an aluminide. The model also missed our pass mark on published processes for Co, Cu, Ni, Pt, W and four nitrides, with no silicide or aluminide among them. They were listed beforehand, but the model was then changed after runs on closely related cycles, and a few weren't calculated. In rev-vdW-DF2 it grew the metal in 13 of 15 that did (7 if every adsorbate crowds every other, and 4 in RPBE), though two of those were only a Cu precursor's own decomposition. The count stayed at 13 until more of nitrogen's steps were added, which made it 14, but that came after these results had been seen, so the gain is no test. It grew the metal in just 2 of 12 more that had been set aside as poorer tests. It grew a conducting nitride in 2 of 10 that did, and only from 450 °C. Of 28 that gave an oxide, another nitride or nothing, it wrongly grew the conductor in 11 (4 with that crowding), and nothing in 14. With O₂ or O₃ as the only co-reactant, all 12 processes of Co, Cu, Ni and W really gave oxides, but it gave the metal in 7. It was off by a mean 122 K (23% of the absolute temperature; +89 K with its sign) in 11 lowest reported temperatures of growth, most of all on the nitrides, against 79 K for guessing their median. In 11 temperatures of decomposition, many only bounds and none on Cu or Ni, it was off by 264 K (51%; +264 K), or 135 K (26%; +84 K) with graphite, against 66 K. Those figures count as 650 °C the 2 that didn't grow below that, and the 7 that didn't decompose (1 with graphite)."], "members": [{"member": "Pt(CH2CHCH2)2", "note": "Perhaps lower in rev-vdW-DF2, r²SCAN+rVV10 and optB88-vdW. As the precursor lands, a ligand already lets go of much of its hold on the metal, so its binding includes that, and its first barriers aren't those of the whole molecule. Whether a search finds such a form is partly chance, and can make similar precursors' binding differ by over 2 eV. The precursor's carbon has no sink in the model's main runs, so any that stays shuts the face, and limits the growth by assumption. A lack of deposition by the precursor alone, or a window's upper end, is therefore no sign that it's stable. In the other limit, if its carbon can also become graphite with no barrier, which may be too easy, the precursor alone first goes on depositing at 50 °C in rev-vdW-DF2. Only bare C atoms and chains become graphite, so any other fragments can jam the face, and delay that by over 100 K.", "rev-vdW-DF2": 323.0, "r²SCAN+rVV10": 323.0, "optB88-vdW": 323.0, "RPBE": 348.0}, {"member": "Pt(CH3)2(CO)2", "note": "Perhaps lower in rev-vdW-DF2, r²SCAN+rVV10, optB88-vdW and RPBE. The precursor's carbon has no sink in the model's main runs, so any that stays shuts the face, and limits the growth by assumption. A lack of deposition by the precursor alone, or a window's upper end, is therefore no sign that it's stable. In the other limit, if its carbon can also become graphite with no barrier, which may be too easy, the precursor alone first goes on depositing at 125 °C in rev-vdW-DF2. Only bare C atoms and chains become graphite, so any other fragments can jam the face, and delay that by over 100 K.", "rev-vdW-DF2": 323.0, "r²SCAN+rVV10": 323.0, "optB88-vdW": 323.0, "RPBE": 323.0}, {"member": "Pt(CH3)2(cod)", "note": "None up to 923 K in RPBE. Perhaps lower in rev-vdW-DF2, r²SCAN+rVV10 and optB88-vdW. As the precursor lands, a ligand already lets go of much of its hold on the metal, so its binding includes that, and its first barriers aren't those of the whole molecule. Whether a search finds such a form is partly chance, and can make similar precursors' binding differ by over 2 eV. The precursor's carbon has no sink in the model's main runs, so any that stays shuts the face, and limits the growth by assumption. A lack of deposition by the precursor alone, or a window's upper end, is therefore no sign that it's stable. In the other limit, if its carbon can also become graphite with no barrier, which may be too easy, the precursor alone first goes on depositing at 450 °C in rev-vdW-DF2. Only bare C atoms and chains become graphite, so any other fragments can jam the face, and delay that by over 100 K.", "rev-vdW-DF2": 323.0, "r²SCAN+rVV10": 323.0, "optB88-vdW": 323.0}, {"member": "Pt(CH3)3Cp", "note": "None up to 923 K in RPBE. Perhaps lower in rev-vdW-DF2, r²SCAN+rVV10 and optB88-vdW. As the precursor lands, a ligand already lets go of much of its hold on the metal, so its binding includes that, and its first barriers aren't those of the whole molecule. Whether a search finds such a form is partly chance, and can make similar precursors' binding differ by over 2 eV. The precursor's carbon has no sink in the model's main runs, so any that stays shuts the face, and limits the growth by assumption. A lack of deposition by the precursor alone, or a window's upper end, is therefore no sign that it's stable. In the other limit, if its carbon can also become graphite with no barrier, which may be too easy, the precursor alone first goes on depositing at 425 °C in rev-vdW-DF2. Only bare C atoms and chains become graphite, so any other fragments can jam the face, and delay that by over 100 K.", "rev-vdW-DF2": 323.0, "r²SCAN+rVV10": 323.0, "optB88-vdW": 323.0}, {"member": "Pt(MeCp)(CH3)3", "note": "None up to 923 K in RPBE. Perhaps lower in rev-vdW-DF2, r²SCAN+rVV10 and optB88-vdW. The precursor's carbon has no sink in the model's main runs, so any that stays shuts the face, and limits the growth by assumption. A lack of deposition by the precursor alone, or a window's upper end, is therefore no sign that it's stable. In the other limit, if its carbon can also become graphite with no barrier, which may be too easy, the precursor alone first goes on depositing at 425 °C in rev-vdW-DF2. Only bare C atoms and chains become graphite, so any other fragments can jam the face, and delay that by over 100 K.", "rev-vdW-DF2": 323.0, "r²SCAN+rVV10": 323.0, "optB88-vdW": 323.0}, {"member": "Pt(acac)2", "note": "None up to 923 K in RPBE. Perhaps lower in rev-vdW-DF2, r²SCAN+rVV10 and optB88-vdW. The precursor's carbon has no sink in the model's main runs, so any that stays shuts the face, and limits the growth by assumption. A lack of deposition by the precursor alone, or a window's upper end, is therefore no sign that it's stable. Only bare C atoms and chains become graphite, so any other fragments can jam the face, and delay that by over 100 K.", "rev-vdW-DF2": 323.0, "r²SCAN+rVV10": 323.0, "optB88-vdW": 323.0}], "agreement": {"all methods but RPBE": {"on_each_member's_sign": {"agree": 6, "disagree": 0}, "on_each_pair's_order": {"agree": 0, "disagree": 0, "too_close_to_tell": 15}}, "all methods": {"on_each_member's_sign": {"agree": 6, "disagree": 0}, "on_each_pair's_order": {"agree": 0, "disagree": 0, "too_close_to_tell": 15}}, "r²SCAN+rVV10 against rev-vdW-DF2": {"on_each_member's_sign": {"agree": 6, "disagree": 0}, "on_each_pair's_order": {"agree": 0, "disagree": 0, "too_close_to_tell": 15}, "mean_difference": 0.0, "mean_absolute_difference_as_percent_of_the_mean_size": 0.0, "mean_absolute_difference_in_changes_between_members_as_percent_of_their_mean_size": null}, "optB88-vdW against rev-vdW-DF2": {"on_each_member's_sign": {"agree": 6, "disagree": 0}, "on_each_pair's_order": {"agree": 0, "disagree": 0, "too_close_to_tell": 15}, "mean_difference": 0.0, "mean_absolute_difference_as_percent_of_the_mean_size": 0.0, "mean_absolute_difference_in_changes_between_members_as_percent_of_their_mean_size": null}, "RPBE against rev-vdW-DF2": {"on_each_member's_sign": {"agree": 2, "disagree": 0}, "on_each_pair's_order": {"agree": 0, "disagree": 0, "too_close_to_tell": 1}, "mean_difference": 12.5, "mean_absolute_difference_as_percent_of_the_mean_size": 3.9, "mean_absolute_difference_in_changes_between_members_as_percent_of_their_mean_size": null}}}, {"quantity": "the lowest temperature at which the precursor by itself goes on depositing if its carbon can also become graphite with no barrier, in K", "methods_and_checks": ["Our own mean-field simulations of thermal ALD on one face of the film, every 25 °C from 50 to 650 °C, with rate constants from plane-wave DFT: rev-vdW-DF2's structures and vibrations, and each functional's single points. Doses are 10 Pa of the precursor for 2 s and 100 Pa of each co-reactant for 10 s. optB88-vdW is close kin to rev-vdW-DF2, and RPBE has no dispersion, which can give a molecule a false barrier to landing. The model has only the film's own surface and buries free carbon only where a quantity says so, so it can miss the decomposition that ends a real window. It assumes that by-products never return, so that an uphill cycle can run, that a dose of Si or B limits itself, and that just one layer of a compound film can react in a cycle, and mixes freely. It also assumes that H and a co-reactant's own species don't crowd the precursor's, though in DFT's layers they do. Many windows rest on that, so a note gives rev-vdW-DF2's value with shared crowding where it differs. Each cycle has its own list of steps, whose choice can change a carbon-bearing precursor's growth hundreds of times, and decide whether there is any. A full layer can jam, since a step's products need their whole size in it, which can give a false lack of growth. Growth can be very sensitive to those sizes: making one residue 7% smaller cut one cycle's a hundredfold, and giving fragments that differ only in H their own sizes, in place of one, moved some onsets by over 200 K, in several functionals alike. Growth counts as the film's where it's near its composition, the precursor doesn't go on depositing with its residues, and no one foreign solid stays favoured, with over one atom a nm² of its foreign elements on the face, through all the doses (in unlimited growth, the precursor's) of the last cycle, or of most of the last ones where they swing. One usually is after some dose, so a real film may be impure. Growth doesn't count as self-limited where a longer dose of the precursor, or of a co-reactant with Al or Zn, was found to raise the deposit steeply, to several layers. All four functionals put every checked deposition from a halide, a carbonyl or RuO4 too far uphill, by about half of its enthalpy's mean size, so a lack of growth, or etching, may be false even where they agree. This model missed our pass mark against published processes (70% of each outcome right, and temperatures within 50 K, better than guessing their median and 75% in order). So did an earlier version, whose cases guided its changes. It ran at its own doses, on flat faces, and is fitted to no case, but wasn't built blind to any. Growth counted, self-limited or not, at any temperature that the paper tried, unless one foreign solid stayed favoured. The figures are rev-vdW-DF2's. Its new cases are too few for a pass. Of 6 processes that grew the metal, it grew it in 3, but all of those are just old cases with one more dose. In 6 that grew an oxide or a nitride, it grew no metal, but nothing else either. For 7 precursors, its temperatures of decomposition were a mean 219 K from the published ones (42% of the absolute temperature; +162 K with its sign), or 120 K (23%; +40 K) if their carbon can become graphite, against 85 K for guessing their median. Many of the published ones are only upper bounds, and one is disputed. On the old cases, which are no test of the changes, it grew the metal in 19 of the 24 that did (RPBE in 4, and rev-vdW-DF2 in 2 if every adsorbate crowds every other), and wrongly in 3 of the 11 that didn't. It was off by 78 K (16%; +58 K) in 18 lowest reported temperatures of growth, against 47 K for guessing, and by 267 K (50%; +255 K) in 8 of decomposition, or 126 K (24%; +37 K) with graphite, against 86 K. Temperatures outside 50 to 650 °C count as those ends, and without graphite 9 of the 15 precursors didn't decompose below 650 °C. Most of the processes that grew the metal burn the ligands of Ru, Rh or Ir, and none confirms the model's growth from a chloride, or of a silicide or an aluminide. The model also missed our pass mark on published processes for Co, Cu, Ni, Pt, W and four nitrides, with no silicide or aluminide among them. They were listed beforehand, but the model was then changed after runs on closely related cycles, and a few weren't calculated. In rev-vdW-DF2 it grew the metal in 13 of 15 that did (7 if every adsorbate crowds every other, and 4 in RPBE), though two of those were only a Cu precursor's own decomposition. The count stayed at 13 until more of nitrogen's steps were added, which made it 14, but that came after these results had been seen, so the gain is no test. It grew the metal in just 2 of 12 more that had been set aside as poorer tests. It grew a conducting nitride in 2 of 10 that did, and only from 450 °C. Of 28 that gave an oxide, another nitride or nothing, it wrongly grew the conductor in 11 (4 with that crowding), and nothing in 14. With O₂ or O₃ as the only co-reactant, all 12 processes of Co, Cu, Ni and W really gave oxides, but it gave the metal in 7. It was off by a mean 122 K (23% of the absolute temperature; +89 K with its sign) in 11 lowest reported temperatures of growth, most of all on the nitrides, against 79 K for guessing their median. In 11 temperatures of decomposition, many only bounds and none on Cu or Ni, it was off by 264 K (51%; +264 K), or 135 K (26%; +84 K) with graphite, against 66 K. Those figures count as 650 °C the 2 that didn't grow below that, and the 7 that didn't decompose (1 with graphite)."], "members": [{"member": "Pt(CH2CHCH2)2", "note": "Perhaps lower in rev-vdW-DF2, r²SCAN+rVV10 and optB88-vdW. As the precursor lands, a ligand already lets go of much of its hold on the metal, so its binding includes that, and its first barriers aren't those of the whole molecule. Whether a search finds such a form is partly chance, and can make similar precursors' binding differ by over 2 eV. The precursor's carbon has no sink in the model's main runs, so any that stays shuts the face, and limits the growth by assumption. A lack of deposition by the precursor alone, or a window's upper end, is therefore no sign that it's stable. In the other limit, if its carbon can also become graphite with no barrier, which may be too easy, the precursor alone first goes on depositing at 50 °C in rev-vdW-DF2. Only bare C atoms and chains become graphite, so any other fragments can jam the face, and delay that by over 100 K.", "rev-vdW-DF2": 323.0, "r²SCAN+rVV10": 323.0, "optB88-vdW": 323.0, "RPBE": 473.0}, {"member": "Pt(CH3)2(CO)2", "note": "With shared crowding, 473 K. The precursor's carbon has no sink in the model's main runs, so any that stays shuts the face, and limits the growth by assumption. A lack of deposition by the precursor alone, or a window's upper end, is therefore no sign that it's stable. In the other limit, if its carbon can also become graphite with no barrier, which may be too easy, the precursor alone first goes on depositing at 125 °C in rev-vdW-DF2. Only bare C atoms and chains become graphite, so any other fragments can jam the face, and delay that by over 100 K.", "rev-vdW-DF2": 398.0, "r²SCAN+rVV10": 398.0, "optB88-vdW": 398.0, "RPBE": 398.0}, {"member": "Pt(CH3)2(cod)", "note": "No temperature can be given in RPBE. With shared crowding, 673 K. As the precursor lands, a ligand already lets go of much of its hold on the metal, so its binding includes that, and its first barriers aren't those of the whole molecule. Whether a search finds such a form is partly chance, and can make similar precursors' binding differ by over 2 eV. The precursor's carbon has no sink in the model's main runs, so any that stays shuts the face, and limits the growth by assumption. A lack of deposition by the precursor alone, or a window's upper end, is therefore no sign that it's stable. In the other limit, if its carbon can also become graphite with no barrier, which may be too easy, the precursor alone first goes on depositing at 450 °C in rev-vdW-DF2. Only bare C atoms and chains become graphite, so any other fragments can jam the face, and delay that by over 100 K.", "rev-vdW-DF2": 723.0, "r²SCAN+rVV10": 773.0, "optB88-vdW": 673.0}, {"member": "Pt(CH3)3Cp", "note": "No temperature can be given in RPBE. With shared crowding, 723 K. As the precursor lands, a ligand already lets go of much of its hold on the metal, so its binding includes that, and its first barriers aren't those of the whole molecule. Whether a search finds such a form is partly chance, and can make similar precursors' binding differ by over 2 eV. The precursor's carbon has no sink in the model's main runs, so any that stays shuts the face, and limits the growth by assumption. A lack of deposition by the precursor alone, or a window's upper end, is therefore no sign that it's stable. In the other limit, if its carbon can also become graphite with no barrier, which may be too easy, the precursor alone first goes on depositing at 425 °C in rev-vdW-DF2. Only bare C atoms and chains become graphite, so any other fragments can jam the face, and delay that by over 100 K.", "rev-vdW-DF2": 698.0, "r²SCAN+rVV10": 773.0, "optB88-vdW": 698.0}, {"member": "Pt(MeCp)(CH3)3", "note": "No temperature can be given in RPBE. With shared crowding, 673 K. The precursor's carbon has no sink in the model's main runs, so any that stays shuts the face, and limits the growth by assumption. A lack of deposition by the precursor alone, or a window's upper end, is therefore no sign that it's stable. In the other limit, if its carbon can also become graphite with no barrier, which may be too easy, the precursor alone first goes on depositing at 425 °C in rev-vdW-DF2. Only bare C atoms and chains become graphite, so any other fragments can jam the face, and delay that by over 100 K.", "rev-vdW-DF2": 698.0, "r²SCAN+rVV10": 748.0, "optB88-vdW": 498.0}, {"member": "Pt(acac)2", "note": "No temperature can be given in RPBE. With shared crowding, 473 K. The precursor's carbon has no sink in the model's main runs, so any that stays shuts the face, and limits the growth by assumption. A lack of deposition by the precursor alone, or a window's upper end, is therefore no sign that it's stable. Only bare C atoms and chains become graphite, so any other fragments can jam the face, and delay that by over 100 K.", "rev-vdW-DF2": 448.0, "r²SCAN+rVV10": 423.0, "optB88-vdW": 473.0}], "agreement": {"all methods but RPBE": {"on_each_member's_sign": {"agree": 6, "disagree": 0}, "on_each_pair's_order": {"agree": 10, "disagree": 0, "too_close_to_tell": 5}}, "all methods": {"on_each_member's_sign": {"agree": 6, "disagree": 0}, "on_each_pair's_order": {"agree": 9, "disagree": 1, "too_close_to_tell": 5}}, "r²SCAN+rVV10 against rev-vdW-DF2": {"on_each_member's_sign": {"agree": 6, "disagree": 0}, "on_each_pair's_order": {"agree": 11, "disagree": 0, "too_close_to_tell": 4}, "mean_absolute_difference_as_percent_of_the_mean_size": 6.1, "mean_absolute_difference_in_changes_between_members_as_percent_of_their_mean_size": 22.2}, "optB88-vdW against rev-vdW-DF2": {"on_each_member's_sign": {"agree": 6, "disagree": 0}, "on_each_pair's_order": {"agree": 11, "disagree": 0, "too_close_to_tell": 4}, "mean_difference": -37.5, "mean_absolute_difference_as_percent_of_the_mean_size": 8.4, "mean_absolute_difference_in_changes_between_members_as_percent_of_their_mean_size": 40.5}, "RPBE against rev-vdW-DF2": {"on_each_member's_sign": {"agree": 2, "disagree": 0}, "on_each_pair's_order": {"agree": 0, "disagree": 1}, "mean_absolute_difference_as_percent_of_the_mean_size": 20.8, "mean_absolute_difference_in_changes_between_members_as_percent_of_their_mean_size": 200.0}}}, {"quantity": "the width of the film's window of self-limited growth up to 400 °C, in K (25 for each temperature in it)", "methods_and_checks": ["Our own mean-field simulations of thermal ALD on one face of the film, every 25 °C from 50 to 650 °C, with rate constants from plane-wave DFT: rev-vdW-DF2's structures and vibrations, and each functional's single points. Doses are 10 Pa of the precursor for 2 s and 100 Pa of each co-reactant for 10 s. optB88-vdW is close kin to rev-vdW-DF2, and RPBE has no dispersion, which can give a molecule a false barrier to landing. The model has only the film's own surface and buries free carbon only where a quantity says so, so it can miss the decomposition that ends a real window. It assumes that by-products never return, so that an uphill cycle can run, that a dose of Si or B limits itself, and that just one layer of a compound film can react in a cycle, and mixes freely. It also assumes that H and a co-reactant's own species don't crowd the precursor's, though in DFT's layers they do. Many windows rest on that, so a note gives rev-vdW-DF2's value with shared crowding where it differs. Each cycle has its own list of steps, whose choice can change a carbon-bearing precursor's growth hundreds of times, and decide whether there is any. A full layer can jam, since a step's products need their whole size in it, which can give a false lack of growth. Growth can be very sensitive to those sizes: making one residue 7% smaller cut one cycle's a hundredfold, and giving fragments that differ only in H their own sizes, in place of one, moved some onsets by over 200 K, in several functionals alike. Growth counts as the film's where it's near its composition, the precursor doesn't go on depositing with its residues, and no one foreign solid stays favoured, with over one atom a nm² of its foreign elements on the face, through all the doses (in unlimited growth, the precursor's) of the last cycle, or of most of the last ones where they swing. One usually is after some dose, so a real film may be impure. Growth doesn't count as self-limited where a longer dose of the precursor, or of a co-reactant with Al or Zn, was found to raise the deposit steeply, to several layers. All four functionals put every checked deposition from a halide, a carbonyl or RuO4 too far uphill, by about half of its enthalpy's mean size, so a lack of growth, or etching, may be false even where they agree. This model missed our pass mark against published processes (70% of each outcome right, and temperatures within 50 K, better than guessing their median and 75% in order). So did an earlier version, whose cases guided its changes. It ran at its own doses, on flat faces, and is fitted to no case, but wasn't built blind to any. Growth counted, self-limited or not, at any temperature that the paper tried, unless one foreign solid stayed favoured. The figures are rev-vdW-DF2's. Its new cases are too few for a pass. Of 6 processes that grew the metal, it grew it in 3, but all of those are just old cases with one more dose. In 6 that grew an oxide or a nitride, it grew no metal, but nothing else either. For 7 precursors, its temperatures of decomposition were a mean 219 K from the published ones (42% of the absolute temperature; +162 K with its sign), or 120 K (23%; +40 K) if their carbon can become graphite, against 85 K for guessing their median. Many of the published ones are only upper bounds, and one is disputed. On the old cases, which are no test of the changes, it grew the metal in 19 of the 24 that did (RPBE in 4, and rev-vdW-DF2 in 2 if every adsorbate crowds every other), and wrongly in 3 of the 11 that didn't. It was off by 78 K (16%; +58 K) in 18 lowest reported temperatures of growth, against 47 K for guessing, and by 267 K (50%; +255 K) in 8 of decomposition, or 126 K (24%; +37 K) with graphite, against 86 K. Temperatures outside 50 to 650 °C count as those ends, and without graphite 9 of the 15 precursors didn't decompose below 650 °C. Most of the processes that grew the metal burn the ligands of Ru, Rh or Ir, and none confirms the model's growth from a chloride, or of a silicide or an aluminide. The model also missed our pass mark on published processes for Co, Cu, Ni, Pt, W and four nitrides, with no silicide or aluminide among them. They were listed beforehand, but the model was then changed after runs on closely related cycles, and a few weren't calculated. In rev-vdW-DF2 it grew the metal in 13 of 15 that did (7 if every adsorbate crowds every other, and 4 in RPBE), though two of those were only a Cu precursor's own decomposition. The count stayed at 13 until more of nitrogen's steps were added, which made it 14, but that came after these results had been seen, so the gain is no test. It grew the metal in just 2 of 12 more that had been set aside as poorer tests. It grew a conducting nitride in 2 of 10 that did, and only from 450 °C. Of 28 that gave an oxide, another nitride or nothing, it wrongly grew the conductor in 11 (4 with that crowding), and nothing in 14. With O₂ or O₃ as the only co-reactant, all 12 processes of Co, Cu, Ni and W really gave oxides, but it gave the metal in 7. It was off by a mean 122 K (23% of the absolute temperature; +89 K with its sign) in 11 lowest reported temperatures of growth, most of all on the nitrides, against 79 K for guessing their median. In 11 temperatures of decomposition, many only bounds and none on Cu or Ni, it was off by 264 K (51%; +264 K), or 135 K (26%; +84 K) with graphite, against 66 K. Those figures count as 650 °C the 2 that didn't grow below that, and the 7 that didn't decompose (1 with graphite)."], "members": [{"member": "Pt(CH2CHCH2)2", "note": "With shared crowding, 25 K. The precursor's own deposition leaves 50 K of rev-vdW-DF2's window if its carbon can also become graphite with no barrier. At 300 °C rev-vdW-DF2 favours solid C after Pt(CH2CHCH2)2, by 1.38 eV an atom; and Pt3O4 after O2, by 0.12 eV an atom. The model keeps such atoms on top, for another dose to remove, so a real film may be less pure, or that solid. As the precursor lands, a ligand already lets go of much of its hold on the metal, so its binding includes that, and its first barriers aren't those of the whole molecule. Whether a search finds such a form is partly chance, and can make similar precursors' binding differ by over 2 eV. The precursor's carbon has no sink in the model's main runs, so any that stays shuts the face, and limits the growth by assumption. A lack of deposition by the precursor alone, or a window's upper end, is therefore no sign that it's stable. In the other limit, if its carbon can also become graphite with no barrier, which may be too easy, the precursor alone first goes on depositing at 50 °C in rev-vdW-DF2. Only bare C atoms and chains become graphite, so any other fragments can jam the face, and delay that by over 100 K. PtO2 leaves as fast as its vapour pressure in the model allows at 450 to 500 °C in optB88-vdW. That rate is an upper bound, and the pressure can be several powers of ten off, so any etching, onset or end of growth there is unsure. Growth counts as self-limited at 275 to 325 °C in rev-vdW-DF2; 300 to 400 °C in r²SCAN+rVV10, though it's unlimited at a lower temperature. Only thresholds tell the two apart, so it may still rise in step with the dose. At 325 °C in r²SCAN+rVV10 the cycles don't settle, but swing, and their mean is given. Such swings need the model's uniform layer, and may not be real.", "r²SCAN+rVV10": 125.0, "optB88-vdW": 0.0, "RPBE": 0.0}, {"member": "Pt(CH3)2(CO)2", "note": "The precursor's carbon has no sink in the model's main runs, so any that stays shuts the face, and limits the growth by assumption. A lack of deposition by the precursor alone, or a window's upper end, is therefore no sign that it's stable. In the other limit, if its carbon can also become graphite with no barrier, which may be too easy, the precursor alone first goes on depositing at 125 °C in rev-vdW-DF2. Only bare C atoms and chains become graphite, so any other fragments can jam the face, and delay that by over 100 K. PtO2 leaves as fast as its vapour pressure in the model allows at 450 to 500 °C in optB88-vdW. That rate is an upper bound, and the pressure can be several powers of ten off, so any etching, onset or end of growth there is unsure. Only thresholds tell the two apart, so it may still rise in step with the dose.", "rev-vdW-DF2": 0.0, "r²SCAN+rVV10": 0.0, "optB88-vdW": 0.0, "RPBE": 0.0}, {"member": "Pt(CH3)2(cod)", "note": "With shared crowding, 0 K. At 325 °C rev-vdW-DF2 favours solid C after Pt(CH3)2(cod), by 0.92 eV an atom; and Pt3O4 after O2, by 0.10 eV an atom. The model keeps such atoms on top, for another dose to remove, so a real film may be less pure, or that solid. As the precursor lands, a ligand already lets go of much of its hold on the metal, so its binding includes that, and its first barriers aren't those of the whole molecule. Whether a search finds such a form is partly chance, and can make similar precursors' binding differ by over 2 eV. The precursor's carbon has no sink in the model's main runs, so any that stays shuts the face, and limits the growth by assumption. A lack of deposition by the precursor alone, or a window's upper end, is therefore no sign that it's stable. In the other limit, if its carbon can also become graphite with no barrier, which may be too easy, the precursor alone first goes on depositing at 450 °C in rev-vdW-DF2. Only bare C atoms and chains become graphite, so any other fragments can jam the face, and delay that by over 100 K. PtO2 leaves as fast as its vapour pressure in the model allows at 450 to 500 °C in optB88-vdW. That rate is an upper bound, and the pressure can be several powers of ten off, so any etching, onset or end of growth there is unsure. At 125 °C in optB88-vdW the cycles don't settle, but swing, and their mean is given. Such swings need the model's uniform layer, and may not be real. Up to 400 °C the film is etched as PtO2 in only some functionals (325 and 400 °C in RPBE), so that may be their error. At 325 °C that gas's vapour pressure is about 1e-10 Pa in rev-vdW-DF2, 1e-17 Pa in r²SCAN+rVV10, 1e-11 Pa in optB88-vdW and 1e3 Pa in RPBE.", "rev-vdW-DF2": 200.0, "r²SCAN+rVV10": 125.0, "RPBE": 0.0}, {"member": "Pt(CH3)3Cp", "note": "At 325 °C rev-vdW-DF2 favours solid C after Pt(CH3)3Cp, by 0.94 eV an atom; and Pt3O4 after O2, by 0.10 eV an atom. The model keeps such atoms on top, for another dose to remove, so a real film may be less pure, or that solid. As the precursor lands, a ligand already lets go of much of its hold on the metal, so its binding includes that, and its first barriers aren't those of the whole molecule. Whether a search finds such a form is partly chance, and can make similar precursors' binding differ by over 2 eV. The precursor's carbon has no sink in the model's main runs, so any that stays shuts the face, and limits the growth by assumption. A lack of deposition by the precursor alone, or a window's upper end, is therefore no sign that it's stable. In the other limit, if its carbon can also become graphite with no barrier, which may be too easy, the precursor alone first goes on depositing at 425 °C in rev-vdW-DF2. Only bare C atoms and chains become graphite, so any other fragments can jam the face, and delay that by over 100 K. PtO2 leaves as fast as its vapour pressure in the model allows at 450 to 500 °C in optB88-vdW. That rate is an upper bound, and the pressure can be several powers of ten off, so any etching, onset or end of growth there is unsure. Up to 400 °C the film is etched as PtO2 in only some functionals (325 and 400 °C in RPBE), so that may be their error. At 325 °C that gas's vapour pressure is about 1e-10 Pa in rev-vdW-DF2, 1e-17 Pa in r²SCAN+rVV10, 1e-11 Pa in optB88-vdW and 1e3 Pa in RPBE.", "rev-vdW-DF2": 200.0, "optB88-vdW": 225.0, "RPBE": 0.0}, {"member": "Pt(MeCp)(CH3)3", "note": "At 350 °C rev-vdW-DF2 favours solid C after Pt(MeCp)(CH3)3, by 0.94 eV an atom; and Pt3O4 after O2, by 0.08 eV an atom. The model keeps such atoms on top, for another dose to remove, so a real film may be less pure, or that solid. The precursor's carbon has no sink in the model's main runs, so any that stays shuts the face, and limits the growth by assumption. A lack of deposition by the precursor alone, or a window's upper end, is therefore no sign that it's stable. In the other limit, if its carbon can also become graphite with no barrier, which may be too easy, the precursor alone first goes on depositing at 425 °C in rev-vdW-DF2. Only bare C atoms and chains become graphite, so any other fragments can jam the face, and delay that by over 100 K. PtO2 leaves as fast as its vapour pressure in the model allows at 450 to 500 °C in optB88-vdW. That rate is an upper bound, and the pressure can be several powers of ten off, so any etching, onset or end of growth there is unsure. Up to 400 °C the film is etched as PtO2 in only some functionals (325 and 400 °C in RPBE), so that may be their error. At 325 °C that gas's vapour pressure is about 1e-10 Pa in rev-vdW-DF2, 1e-17 Pa in r²SCAN+rVV10, 1e-11 Pa in optB88-vdW and 1e3 Pa in RPBE.", "r²SCAN+rVV10": 125.0, "RPBE": 0.0}, {"member": "Pt(PF3)4", "note": "With shared crowding, 0 K. At 75 °C rev-vdW-DF2 favours solid Pt3O4 after O2, by 0.13 eV an atom; and PtO2 after NH3, by 0.26 eV an atom. The model keeps such atoms on top, for another dose to remove, so a real film may be less pure, or that solid. PtO2 leaves as fast as its vapour pressure in the model allows at 450 to 500 °C in optB88-vdW. That rate is an upper bound, and the pressure can be several powers of ten off, so any etching, onset or end of growth there is unsure. Up to 400 °C the film is etched as PtO2 in only some functionals (325 and 400 °C in RPBE), so that may be their error. At 325 °C that gas's vapour pressure is about 1e-10 Pa in rev-vdW-DF2, 1e-17 Pa in r²SCAN+rVV10, 1e-11 Pa in optB88-vdW and 1e3 Pa in RPBE.", "RPBE": 0.0}, {"member": "Pt(acac)2", "note": "The precursor's own deposition leaves 0 K of rev-vdW-DF2's window if its carbon can also become graphite with no barrier. At 325 °C rev-vdW-DF2 favours solid C after Pt(acac)2, by 1.08 eV an atom; and Pt3O4 after O2, by 0.10 eV an atom. The model keeps such atoms on top, for another dose to remove, so a real film may be less pure, or that solid. The precursor's carbon has no sink in the model's main runs, so any that stays shuts the face, and limits the growth by assumption. A lack of deposition by the precursor alone, or a window's upper end, is therefore no sign that it's stable. Only bare C atoms and chains become graphite, so any other fragments can jam the face, and delay that by over 100 K. PtO2 leaves as fast as its vapour pressure in the model allows at 450 to 500 °C in optB88-vdW. That rate is an upper bound, and the pressure can be several powers of ten off, so any etching, onset or end of growth there is unsure. Up to 400 °C the film is etched as PtO2 in only some functionals (325 and 400 °C in RPBE), so that may be their error. At 325 °C that gas's vapour pressure is about 1e-10 Pa in rev-vdW-DF2, 1e-17 Pa in r²SCAN+rVV10, 1e-11 Pa in optB88-vdW and 1e3 Pa in RPBE.", "rev-vdW-DF2": 200.0, "RPBE": 0.0}]}]}